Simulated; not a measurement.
{"material": "P-3m1 CaMg₂Bi₂(0001) on P-4m2 AlGaAs₂(001) [zincblende (100)]", "family": "junctions of semiconductors and insulators", "design": {"substrate": "AlGaAs2", "film": "CaMg2Bi2", "fit": 1}, "method": "One abrupt interface between two stoichiometric slabs in vacuum, at 0 K, with the film strained to the substrate. Indices are on the axes of each space group's standard setting. Each crystal was relaxed beforehand in r²SCAN+rVV10 in VASP. The learned potential PET-MAD ranked its faces and endings, and with D3 chose the arrangement, and but for magnetic metals and some other magnets set the film's thinning and inner displacements and each slab's far face, which DFT holds as they are. r²SCAN+rVV10 in our DFT code (PAW, 480 eV, dipole correction) relaxed up to 6 Å on each side of the interface, and the same atoms of each slab alone, for up to three pairs of endings. The values are those of the pair with the highest work of separation less the cost of its two cuts, which is the potential's less what the bare slabs gain in DFT. A further search with PET-MAD and D3 then tried AlGaAs₂(001) with endings that keep alternate atoms of a plane, as on a chessboard. Its best pair of endings was relaxed in the same way, with its next if that was within 0.5 J/m², unless the potential put them over 1.5 J/m² behind the first search's best. They're ranked against single points of the first search's leading pair on that build, whose relaxed bare film they use where they share it. In that ranking the cuts' costs are from the bare slabs' DFT energies, with the potential's allowance for one face of a slab having relaxed more than the other. Any lead of under 0.4 J/m² then counts as a tie. Band edges are those of the unstrained bulk crystals in HSE06, plus any spin–orbit shift, lined up by the atoms' potentials in each slab's middle, and followed to the interface along any field there. The spin–orbit shifts of CaMg₂Bi₂ are HSE06's own, on that build. They're how far the whole zone's edges move, against the mean potential, when the coupling is turned on. The spin–orbit shifts of AlGaAs₂ are from r²SCAN in VASP.", "check_against_measurements": {"summary": "The valence offsets were compared with published measurements on 103 pairs, whatever face was measured, and the conduction offsets on 40, many of them derived from measured gaps. They were 0.91 and 0.93 eV off (root mean square). Half of the valence offsets were within 0.38 eV, but 19 missed by over 1 eV, and the worst by 3.9 eV. Sorted afterwards, those with a face that is said to be made neutral by a partly filled plane, or with a warning of a field, did no better than predicting no change, and those with a gap of over 6 eV were about 1.2 eV off. The work and the dipole are unchecked. About a fifth of the library was added after this comparison: most of its magnets, ordered alloys and semimetals, every crystal of over 24 atoms, and those with Pr, Nd or a noble gas.", "properties": {"valence offset": {"bar": "missed, with a mean error in a change of 0.92 eV, against a bar of 0.35 and 1.76 for predicting no change", "least_change_taken_as_resolved": "0.95 eV"}, "conduction offset": {"bar": "missed, with a mean error in a change of 0.70 eV, against a bar of 0.35 and 1.42 for predicting no change", "least_change_taken_as_resolved": "0.95 eV"}}}, "warnings": ["Under this face, AlGaAs₂'s ordered cell has planes with unlike shares of Ga and Al, where a random alloy's are alike. So its bare levels and the values belong to this ordering and ending, and needn't be the alloy's.", "AlGaAs₂ is a small ordered cell, which stands for a crystal whose mixed atoms are usually disordered. Its gap and band edges may differ from a random one's by a few tenths of an eV.", "Nothing tests how far the two crystals would react in time, or whether this interface could be grown. Other faces, endings or oxygen contents can give very different values."], "caution": "Some of these results are doubtful; see the notes after them.", "substrate": {"formula": "AlGaAs2", "space_group": "P-4m2", "lattice_lengths_A": [3.996, 3.996, 5.672], "face": "(001)", "cells_in_the_ending": 2, "outer_planes_before_relaxing": "Ga, As₂ at 1.4 Å, Al₂ at 2.8 Å", "on_the_relaxed_bare_face": "each element's outermost atom lies at a depth of 0.0 Å for Ga, 0.1 Å for As and 1.6 Å for Al", "hse06_gap_eV": 1.75, "r2scan_rvv10_gap_without_spin_orbit_coupling_eV": 1.46, "spin_orbit_coupling_included": true, "bare_ionisation_energy_eV": 5.21, "bare_electron_affinity_eV": 3.46}, "film": {"formula": "CaMg2Bi2", "space_group": "P-3m1", "lattice_lengths_A": [4.734, 4.734, 7.651], "face": "(0001)", "cells_in_the_ending": 1, "outer_planes_before_relaxing": "Mg, Bi at 1.0 Å, Ca at 2.8 Å", "on_the_relaxed_bare_face": "each element's outermost atom lies at a depth of 0.0 Å for Mg, 0.6 Å for Bi and 2.6 Å for Ca", "note": "The lattice lengths are the unstrained crystal's, and the bare levels the strained film's.", "hse06_gap_eV": 0.5, "r2scan_rvv10_gap_without_spin_orbit_coupling_eV": 1.05, "spin_orbit_coupling_included": true, "bare_ionisation_energy_eV": 3.13, "bare_electron_affinity_eV": 2.63}, "fit": "5 cells of CaMg₂Bi₂(0001) on 6 of AlGaAs₂(001), with [1-100] along [010], in 95.8 Å² and 171 atoms; the film is strained by +1.3% and −2.5% in the plane and +0.5% along its normal", "values": {"valence_offset_eV": 0.88, "conduction_offset_eV": -0.36, "work_of_separation_J_per_m2": 1.02, "shortest_distance_across_A": 2.54, "interface_dipole_eV": -1.19, "alignment": "straddling (type I), with the lower conduction edge in CaMg₂Bi₂ and the higher valence edge in CaMg₂Bi₂"}, "standard_errors": {"work_of_separation_J_per_m2": 0.11, "valence_offset_eV": 0.02, "conduction_offset_eV": 0.02, "interface_dipole_eV": 0.01}, "definitions": {"valence_offset_eV": "The film's valence edge less the substrate's.", "conduction_offset_eV": "The film's conduction edge less the substrate's.", "work_of_separation_J_per_m2": "The energy to part the interface into two relaxed slabs, with the film still strained.", "shortest_distance_across_A": "The shortest distance between an atom of the substrate and one of the film.", "interface_dipole_eV": "How far joining raises the film's levels against the substrate's, from where a common vacuum level puts them.", "standard_errors": "Rough allowances for tied endings, a field in a slab, charge in r²SCAN's bands or a semimetal's gap on the k-mesh. They aren't statistical, and leave out the method's own error."}, "search": ["the learned potential PET-MAD, with D3's dispersion, relaxed 32 placings in its first search and 30 more in its further one, and has a work of separation of 1.01 J/m² for the reported placing", "AlGaAs₂(001) is made neutral by a partly filled outer plane, and ends, before relaxing and in 2 cells of its face, in Ga, As₂ at 1.4 Å, Al₂ at 2.8 Å", "CaMg₂Bi₂ ends, before relaxing and in one cell of its face, in Mg, Bi at 1.0 Å, Ca at 2.8 Å", "AlGaAs₂'s indices are on its ordered cell's axes, and its (001) is the (100) face of its parent zincblende"], "other_endings": ["in the same functional, on the later build, with AlGaAs₂ ending in Al, As₂ at 1.4 Å, Ga₂ at 2.8 Å, which ranks 0.06 J/m² behind: valence offset +0.93 eV, conduction offset −0.32 eV, dipole −1.17 eV and work of separation 1.24 J/m², with a bare ionisation energy of 5.24 eV for AlGaAs₂ and Mg–As nearest across (its joined cell's furthest atom, of Mg, moved 3.00 Å; less sure, for a rearranged joined cell and a rearranged bare slab)", "in the potential alone with AlGaAs₂ ending in As, Ga₂ at 1.4 Å, As₂ at 2.8 Å, from a further search, which ranks 0.72 J/m² behind there; it didn't go on to DFT", "in the potential alone with AlGaAs₂ ending in As, Al₂ at 1.4 Å, As₂ at 2.8 Å, from a further search, which ranks 0.81 J/m² behind there; it didn't go on to DFT"], "bonding": "shortest distance across 2.54 Å (Mg–As, the film's atom first); contacts within 1.17 times their covalent radii and 0.7 Å of both atoms' shortest: Mg–As 7.3 per nm² at 2.54–2.95 Å, Bi–Ga 5.2 per nm² at 2.80–2.99 Å, Mg–Ga 2.1 per nm² at 2.91–2.95 Å", "structure": {"cell_A": [[0.0, 7.992, 0.0], [-11.988, -3.996, 0.0], [0.0, 0.0, 57.6]], "symbols": "Ga As As Al Al As As Ga Ga As As Al Al As As Ga Ga As As Al Al As As Ga Ga As As Al Al As As Ga Ga As As Al Al As As Ga Ga As As Al Al As As Ga Ga As As Al Al As As Ga Ga As As Al Al As As Ga Ga As As Al Al As As Ga Ga As As Al Al As As Ga Ga As As Al Al As As Ga Ga As As Al Al As As Ga Mg Bi Ca Bi Mg Mg Bi Ca Bi Mg Mg Bi Ca Bi Mg Mg Bi Ca Bi Mg Mg Bi Ca Bi Mg Mg Bi Ca Bi Mg Mg Bi Ca Bi Mg Mg Bi Ca Bi Mg Mg Bi Ca Bi Mg Mg Bi Ca Bi Mg Mg Bi Ca Bi Mg Mg Bi Ca Bi Mg Mg Bi Ca Bi Mg Mg Bi Ca Bi Mg Mg Bi Ca Bi Mg", "substrate_atoms": 96, "positions_from_the_learned_potential_A": [[-7.99, -0.0, 7.19], [-7.99, -2.28, 7.24], [-7.99, 2.28, 7.24], [-9.99, -2.0, 8.73], [-9.99, 1.99, 8.74], [-5.99, 3.99, 10.17], [-10.0, 3.99, 10.17], [-7.99, 0.0, 11.58], [-7.99, 4.0, 11.58], [-7.99, -2.0, 13.01], [-7.99, 2.0, 13.01], [-9.99, -2.0, 14.42], [-9.99, 2.0, 14.42], [-5.99, 4.0, 15.84], [-9.99, 4.0, 15.84], [-7.99, 0.0, 17.26], [-7.99, 4.0, 17.26], [-7.99, -2.0, 18.68], [-7.99, 2.0, 18.68], [-9.99, -2.0, 20.09], [-9.99, 2.0, 20.09], [-5.99, 4.0, 21.51], [-9.99, 4.0, 21.51], [-7.99, 0.0, 22.92], [-7.98, 3.96, 22.92], [-8.0, -2.01, 24.3], [-7.96, 1.97, 24.37], [-10.0, -1.98, 25.67], [-9.95, 2.1, 25.79], [-6.1, 3.87, 27.19], [-10.13, 4.12, 27.19], [-8.17, 4.29, 28.58], [-0.0, 7.99, 7.19], [-11.99, 1.71, 7.24], [-0.0, 2.28, 7.24], [-2.0, 5.99, 8.73], [-2.0, 1.99, 8.74], [-9.98, -0.0, 10.17], [-2.0, 3.99, 10.17], [0.0, 0.0, 11.58], [0.0, 4.0, 11.58], [0.0, 5.99, 13.01], [0.0, 2.0, 13.01], [-2.0, 5.99, 14.42], [-2.0, 2.0, 14.42], [-9.99, 0.0, 15.84], [-2.0, 4.0, 15.84], [0.0, 0.0, 17.26], [0.0, 4.0, 17.26], [0.0, 5.99, 18.68], [0.0, 2.0, 18.68], [-2.0, 5.99, 20.09], [-2.0, 2.0, 20.09], [-9.99, 0.0, 21.51], [-2.0, 4.0, 21.51], [-0.0, 0.01, 22.93], [-11.99, 0.05, 22.92], [-11.98, 2.03, 24.39], [-0.01, 2.04, 24.3], [-2.01, 6.07, 25.81], [-2.0, 2.01, 25.71], [-9.81, 0.01, 27.1], [-2.17, 3.99, 27.17], [-11.95, -0.44, 28.01], [-4.0, 4.0, 7.19], [-4.0, 1.71, 7.24], [-4.0, 6.28, 7.24], [-6.0, 2.0, 8.73], [-5.99, 5.99, 8.74], [-1.99, -0.0, 10.17], [-6.0, -0.0, 10.17], [-4.0, 4.0, 11.58], [-4.0, 0.0, 11.58], [-4.0, 2.0, 13.01], [-4.0, 5.99, 13.01], [-5.99, 2.0, 14.42], [-5.99, 5.99, 14.42], [-2.0, 0.0, 15.84], [-5.99, 0.0, 15.84], [-4.0, 4.0, 17.26], [-4.0, 0.0, 17.26], [-4.0, 2.0, 18.68], [-4.0, 5.99, 18.68], [-5.99, 2.0, 20.09], [-5.99, 5.99, 20.09], [-2.0, 0.0, 21.51], [-5.99, 0.0, 21.51], [-4.0, 4.01, 22.93], [-4.0, -0.04, 22.93], [-3.98, 1.99, 24.3], [-4.02, 5.97, 24.4], [-5.92, 1.86, 25.74], [-6.08, 5.91, 25.78], [-1.84, 0.1, 27.19], [-5.94, -0.11, 27.26], [-3.82, 0.16, 28.57], [-7.08, -1.73, 50.41], [-4.68, -0.44, 49.77], [-4.68, 4.89, 47.78], [-7.08, -1.78, 45.92], [-4.68, -0.48, 44.91], [-7.08, -1.75, 42.95], [-4.68, -0.45, 41.95], [-4.68, 4.88, 40.09], [-7.08, -1.78, 38.23], [-4.68, -0.48, 37.23], [-7.08, -1.75, 35.26], [-4.7, -0.46, 34.27], [-4.7, 4.84, 32.48], [-7.1, -1.99, 30.52], [-4.76, 5.03, 29.02], [-11.88, -1.73, 50.41], [-9.48, -0.44, 49.77], [-9.47, -3.1, 47.78], [-11.88, -1.78, 45.92], [-9.48, -0.48, 44.91], [-11.88, -1.75, 42.95], [-9.48, -0.45, 41.95], [-9.48, -3.11, 40.09], [-11.88, -1.78, 38.23], [-9.48, -0.48, 37.23], [-11.88, -1.75, 35.26], [-9.5, -0.45, 34.24], [-9.39, 4.82, 32.42], [-11.83, -1.78, 30.46], [-9.33, -0.46, 29.62], [-9.48, 2.26, 50.41], [-7.08, 3.56, 49.77], [-7.08, 0.9, 47.78], [-9.48, 2.22, 45.92], [-7.08, 3.52, 44.91], [-9.48, 2.24, 42.95], [-7.08, 3.55, 41.95], [-7.08, 0.88, 40.09], [-9.48, 2.22, 38.23], [-7.08, 3.52, 37.23], [-9.48, 2.24, 35.26], [-7.07, 3.52, 34.28], [-7.09, 0.85, 32.4], [-9.33, 2.29, 30.47], [-6.95, 1.62, 28.87], [-4.69, 2.26, 50.41], [-2.29, 3.56, 49.77], [-2.28, 0.9, 47.78], [-4.68, 2.22, 45.92], [-2.29, 3.52, 44.91], [-4.68, 2.24, 42.95], [-2.29, 3.55, 41.95], [-2.29, 0.88, 40.09], [-4.68, 2.22, 38.23], [-2.29, 3.52, 37.23], [-4.68, 2.24, 35.26], [-2.27, 3.55, 34.24], [-2.34, 0.84, 32.43], [-4.62, 2.07, 30.5], [-2.28, 3.51, 29.78], [-2.29, 6.26, 50.41], [-11.88, 3.56, 49.77], [-11.87, 0.9, 47.78], [-2.29, 6.22, 45.92], [-11.88, 3.52, 44.91], [-2.29, 6.24, 42.95], [-11.88, 3.55, 41.95], [-11.88, 0.88, 40.09], [-2.29, 6.22, 38.23], [-11.88, 3.52, 37.23], [-2.29, 6.24, 35.26], [-11.88, 3.55, 34.22], [-11.85, 0.97, 32.27], [-2.51, 6.3, 30.49], [-11.97, 3.65, 29.01]], "relaxed_positions_A": [[-7.99, -0.0, 7.19], [-7.99, -2.28, 7.24], [-7.99, 2.28, 7.24], [-9.99, -2.0, 8.73], [-9.99, 1.99, 8.74], [-5.99, 3.99, 10.17], [-10.0, 3.99, 10.17], [-7.99, 0.0, 11.58], [-7.99, 4.0, 11.58], [-7.99, -2.0, 13.01], [-7.99, 2.0, 13.01], [-9.99, -2.0, 14.42], [-9.99, 2.0, 14.42], [-5.99, 4.0, 15.84], [-9.99, 4.0, 15.84], [-7.99, 0.0, 17.26], [-7.99, 4.0, 17.26], [-7.99, -2.0, 18.68], [-7.99, 2.0, 18.68], [-9.99, -2.0, 20.09], [-9.99, 2.0, 20.09], [-5.99, 4.0, 21.51], [-9.99, 4.0, 21.51], [-8.0, 0.01, 22.91], [-7.98, 3.97, 22.92], [-8.01, -2.0, 24.29], [-7.96, 1.98, 24.37], [-10.01, -1.99, 25.68], [-9.96, 2.1, 25.79], [-6.1, 3.88, 27.19], [-10.14, 4.11, 27.2], [-8.18, 4.28, 28.61], [-0.0, 7.99, 7.19], [-11.99, 1.71, 7.24], [-0.0, 2.28, 7.24], [-2.0, 5.99, 8.73], [-2.0, 1.99, 8.74], [-9.98, -0.0, 10.17], [-2.0, 3.99, 10.17], [0.0, 0.0, 11.58], [0.0, 4.0, 11.58], [0.0, 5.99, 13.01], [0.0, 2.0, 13.01], [-2.0, 5.99, 14.42], [-2.0, 2.0, 14.42], [-9.99, 0.0, 15.84], [-2.0, 4.0, 15.84], [0.0, 0.0, 17.26], [0.0, 4.0, 17.26], [0.0, 5.99, 18.68], [0.0, 2.0, 18.68], [-2.0, 5.99, 20.09], [-2.0, 2.0, 20.09], [-9.99, 0.0, 21.51], [-2.0, 4.0, 21.51], [-0.0, 0.01, 22.93], [-11.99, 0.05, 22.92], [-11.99, 2.03, 24.39], [-0.02, 2.04, 24.29], [-2.01, 6.07, 25.82], [-2.0, 2.0, 25.72], [-9.8, 0.0, 27.1], [-2.19, 3.99, 27.19], [-11.95, -0.43, 28.02], [-4.0, 4.0, 7.19], [-4.0, 1.71, 7.24], [-4.0, 6.28, 7.24], [-6.0, 2.0, 8.73], [-5.99, 5.99, 8.74], [-1.99, -0.0, 10.17], [-6.0, -0.0, 10.17], [-4.0, 4.0, 11.58], [-4.0, 0.0, 11.58], [-4.0, 2.0, 13.01], [-4.0, 5.99, 13.01], [-5.99, 2.0, 14.42], [-5.99, 5.99, 14.42], [-2.0, 0.0, 15.84], [-5.99, 0.0, 15.84], [-4.0, 4.0, 17.26], [-4.0, 0.0, 17.26], [-4.0, 2.0, 18.68], [-4.0, 5.99, 18.68], [-5.99, 2.0, 20.09], [-5.99, 5.99, 20.09], [-2.0, 0.0, 21.51], [-5.99, 0.0, 21.51], [-4.0, 4.01, 22.92], [-4.0, -0.03, 22.93], [-3.98, 2.0, 24.3], [-4.03, 5.97, 24.4], [-5.92, 1.87, 25.74], [-6.09, 5.92, 25.78], [-1.85, 0.1, 27.21], [-5.96, -0.09, 27.25], [-3.84, 0.14, 28.58], [-7.08, -1.74, 50.43], [-4.68, -0.44, 49.78], [-4.67, 4.89, 47.8], [-7.08, -1.78, 45.93], [-4.68, -0.48, 44.93], [-7.08, -1.76, 42.97], [-4.68, -0.45, 41.96], [-4.68, 4.88, 40.1], [-7.08, -1.78, 38.25], [-4.68, -0.48, 37.24], [-7.08, -1.76, 35.28], [-4.69, -0.47, 34.29], [-4.7, 4.84, 32.5], [-7.07, -1.98, 30.52], [-4.73, 4.98, 29.02], [-11.87, -1.74, 50.43], [-9.47, -0.44, 49.78], [-9.47, -3.1, 47.8], [-11.87, -1.78, 45.93], [-9.47, -0.48, 44.93], [-11.87, -1.76, 42.97], [-9.47, -0.45, 41.96], [-9.47, -3.11, 40.1], [-11.87, -1.78, 38.25], [-9.47, -0.48, 37.24], [-11.87, -1.76, 35.28], [-9.49, -0.45, 34.25], [-9.38, 4.83, 32.44], [-11.81, -1.79, 30.51], [-9.31, -0.47, 29.62], [-9.47, 2.26, 50.43], [-7.07, 3.55, 49.78], [-7.07, 0.9, 47.8], [-9.47, 2.22, 45.93], [-7.08, 3.52, 44.93], [-9.47, 2.24, 42.97], [-7.08, 3.54, 41.96], [-7.08, 0.88, 40.1], [-9.47, 2.22, 38.25], [-7.08, 3.52, 37.24], [-9.47, 2.24, 35.28], [-7.07, 3.52, 34.3], [-7.08, 0.84, 32.43], [-9.34, 2.29, 30.49], [-6.93, 1.62, 28.89], [-4.68, 2.26, 50.43], [-2.28, 3.55, 49.78], [-2.27, 0.9, 47.8], [-4.68, 2.22, 45.93], [-2.28, 3.52, 44.93], [-4.68, 2.24, 42.97], [-2.28, 3.54, 41.96], [-2.28, 0.88, 40.1], [-4.68, 2.22, 38.25], [-2.28, 3.52, 37.24], [-4.68, 2.24, 35.28], [-2.26, 3.55, 34.25], [-2.32, 0.84, 32.46], [-4.6, 2.04, 30.55], [-2.27, 3.49, 29.8], [-2.28, 6.25, 50.43], [-11.87, 3.55, 49.78], [-11.86, 0.9, 47.8], [-2.28, 6.21, 45.93], [-11.87, 3.52, 44.93], [-2.28, 6.24, 42.97], [-11.87, 3.54, 41.96], [-11.87, 0.88, 40.1], [-2.28, 6.21, 38.25], [-11.87, 3.52, 37.24], [-2.28, 6.24, 35.28], [-11.86, 3.55, 34.24], [-11.85, 0.96, 32.3], [-2.49, 6.3, 30.52], [-11.98, 3.61, 29.03]], "largest_force_eV_per_A": 0.038}, "notes_on_the_results": {"warnings": ["AlGaAs₂'s bare levels, and so the dipole, are those of its partly filled plane, and may be far from a real surface's. So may the line-up, where the crystals hardly bond.", "The joined cell has rearranged, moving an atom of Mg in CaMg₂Bi₂ by 2.6 Å, and another search could end elsewhere.", "Alone, the slab of AlGaAs₂ has rearranged, moving an atom of Ga by 1.2 Å. Its bare levels are that slab's, and the work is measured against it.", "Another arrangement ties with the reported one, so its values could have come first.", "The comparison with measurements had no search of the whole zone, and took every spin–orbit shift from r²SCAN, so it doesn't test how the edges of CaMg₂Bi₂ are found here."]}, "run_times": ["structure search with the learned potential PET-MAD and D3 (171 atoms): 192 s on 16 vCPUs (Intel Xeon).", "r²SCAN+rVV10 potentials and edges of a bulk crystal in our DFT code, 2 runs (4 to 5 atoms): 5 to 7 s each on 16 vCPUs (AMD EPYC, Intel Xeon).", "HSE06 band edges of a bulk crystal in our DFT code, 2 runs (4 to 5 atoms): 9 to 15 s each on 16 vCPUs (AMD EPYC).", "r²SCAN+rVV10 relaxation of a slab in our DFT code, 3 runs (75 to 171 atoms): 53 to 386 s each on 16 vCPUs (AMD EPYC, Intel Xeon).", "r²SCAN+rVV10 single point of a slab in our DFT code, 3 runs (75 to 171 atoms): 94 to 537 s each on 16 vCPUs (Intel Xeon).", "structure search with the learned potential PET-MAD and D3 (171 atoms): 296 s on 16 vCPUs (Intel Xeon).", "r²SCAN+rVV10 single point of a slab in our DFT code, 2 runs (171 atoms): 151 to 349 s each on 16 vCPUs (AMD EPYC, Intel Xeon).", "r²SCAN+rVV10 single point of a slab in our DFT code, 3 runs (75 to 96 atoms): 77 to 112 s each on 8 vCPUs (AMD EPYC).", "potentials and band edges of a bulk crystal in our DFT code, in r²SCAN+rVV10, 2 runs (4 to 5 atoms): 5 s each on 16 vCPUs (AMD EPYC, Intel Xeon).", "r²SCAN+rVV10 relaxation of a slab in our DFT code (171 atoms): 201 s on 16 vCPUs (AMD EPYC).", "r²SCAN+rVV10 relaxation of a slab in our DFT code (96 atoms): 139 s on 8 vCPUs (Intel Xeon).", "energies of bare slabs, with their faces cut and relaxed, in the learned potential PET-MAD with D3 (96 atoms): 59 s on 4 vCPUs (AMD EPYC).", "HSE06 band edges of AlGaAs₂, at listed points and over the zone, in our DFT code (4 atoms): 11 s on 16 vCPUs (AMD EPYC).", "HSE06 band edges of CaMg₂Bi₂, at listed points and over the zone, in our DFT code (5 atoms): 13 s on 16 vCPUs (AMD EPYC).", "HSE06 band edges of CaMg₂Bi₂ over the zone, without and with spin–orbit coupling, each started from r²SCAN, in our DFT code (5 atoms): 109 s on 16 vCPUs (Intel Xeon)."]}